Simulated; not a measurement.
{"formula": "GeNb3(PO4)6", "space_group": "R3", "property": "effective masses", "method": {"name": "r²SCAN without spin–orbit coupling or phonons, as the bare bands' conductivity masses, averaged over each edge's carriers at 300 K", "program": "The DFT code and BoltzTraP2 26.3.1", "known_error": "We have no test on magnets or on bands as narrow as its electrons' and holes', whose masses depend strongly on the functional, and whose real carriers often hop as small polarons."}, "notes": ["A carrier's mass is the harmonic mean over directions.", "The distance to the next band is the least at one k-point, among the states within 0.1 eV of the edge.", "A density-of-states mass is that of one band with both spins which would hold as many carriers.", "The moments are held in their order, which a real crystal may have lost at 300 K. Another order, even of nearly the same energy, can halve or double a heavy mass.", "Coordinates of k are in the reciprocal axes of the conventional cell.", "The remaining notes are on the crystal's structure and ground state.", "r²SCAN can choose the wrong magnetic order, or give one to a crystal that really has none."], "caution": "Some of these results are doubtful; see the notes after them.", "structure": {"cell": {"a": 8.596, "c": 21.894}, "sites": [["Ge", "3a", 0, 0, -0.0011], ["Nb", "3a", 0, 0, 0.2159], ["Nb", "3a", 0, 0, 0.4968], ["Nb", "3a", 0, 0, 0.7125], ["P", "9b", 0.0088, 0.2797, 0.1017], ["P", "9b", 0.0162, 0.7171, 0.6063], ["O", "9b", -0.0038, 0.8069, 0.2637], ["O", "9b", 0.0489, 0.2173, 0.7607], ["O", "9b", 0.0299, 0.8255, 0.5487], ["O", "9b", 0.0571, 0.2018, 0.0472], ["O", "9b", 0.1604, 0.7018, 0.3275], ["O", "9b", 0.164, 0.4719, 0.1101], ["O", "9b", 0.1565, 0.4816, 0.8275], ["O", "9b", 0.1934, 0.7216, 0.6146]], "relaxed_in": "r²SCAN", "starting_structure": "a guess, made by putting other elements into another crystal's structure, and relaxing or resizing it with learned potentials"}, "values": {"electron_mass_mₑ": 3.3, "electron_masses_by_direction_mₑ": {"in the ab plane": 3.8, "along c": 2.6}, "electron_density_of_states_mass_mₑ": 4.5, "effective_density_of_conduction_states_at_300_K_per_cm3": 2.4e+20, "conduction_bottom_at": "near k = (0.17, 0.06, 0)", "distance_to_the_next_conduction_band_of_its_spin_eV": 0.05, "distance_to_the_conduction_bottom_of_the_other_spin_eV": 0.2, "hole_mass_mₑ": 8.2, "hole_masses_by_direction_mₑ": {"in the ab plane": 18, "along c": 4.0}, "hole_density_of_states_mass_mₑ": 6.2, "effective_density_of_valence_states_at_300_K_per_cm3": 3.9e+20, "valence_top_at": "near k = (0.17, 0.06, 0)", "distance_to_the_next_valence_band_of_its_spin_eV": "over 3", "distance_to_the_valence_top_of_the_other_spin_eV": "over 3"}, "ground_state": {"method": "r²SCAN", "program": "dft", "energy_above_hull_meV_per_atom": 1, "magnetic_order": "ferromagnetic"}, "notes_on_the_results": {"notes": ["Holes, whose edge lies at a point near k = (0.17, 0.06, 0): 17.5 mₑ in the ab plane and 3.95 along c, with a harmonic mean of 8.17. Their density-of-states mass, that of one band with both spins which would hold as many carriers as all their valleys do, is 6.18 mₑ. At the edge's own wavevector, the next band of its spin lies 3.57 eV lower. Among the states within 0.1 eV of the edge, that vertical distance falls to about 3.48 eV. The other spin's edge lies about 3.56 eV lower.", "HSE06 puts the conduction bottom at Γ, so the electrons' masses may differ from these.", "HSE06 puts the valence top at Γ, so the holes' masses may differ from these.", "The gap of these bands, 0.12 eV, is well under HSE06's, 0.65, but HSE06 can overstate the gaps of such compounds, so either may be the nearer.", "The real crystal may be a metal, without these band edges.", "The remaining notes are on the crystal's structure and ground state.", "Without a U, the gap in r²SCAN of a compound with moments on an open d shell can be several times too narrow."]}, "run_times": {"this_property": ["r²SCAN single point with band energies, 6 runs (34 atoms, 98 k-points, spin-polarised): from 36 s (bands at 2 k-points) to 4.7 min (bands at 320 k-points) on 16 vCPUs, summing to 18 min.", "BoltzTraP2, band interpolation and Boltzmann transport (34 atoms, 10 bands, 441 irreducible k-points): 7 s on 4 vCPUs (AMD EPYC).", "Together these used 4.7 vCPU-hours."]}}